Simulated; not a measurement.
{"formula": "Th5Sb4As", "space_group": "R-3m", "property": "orbital make-up of the electronic states", "method": {"name": "r²SCAN+rVV10, with Löwdin's projections of the states", "program": "our DFT code", "known_error": "In our tests on 61 crystals, our DFT code and VASP agreed within 0.05 eV on a centre and 1 point on a share nine times in ten, but another choice of orbitals often changes a share by 10 to 60% of itself, and typically moves a centre by 0.1 eV, or by 0.3 for an early metal's d and 0.7 for a metal's p."}, "notes": ["Our DFT code projects the states on free atoms' orbitals, made orthogonal by Löwdin's method, and our own script averages over energy, so counts and shares are approximate.", "A shell's centre is the mean energy of the middle 80% of its filled states, over all its element's atoms, and its marks are the means around their 10% and 90% points. Its count includes its share of the bonds, so a formally empty shell has one too.", "Energies are from the Fermi level, and states are counted down to −12 eV, or −17 for Th 6d, Sb 5s, Sb 5p, As 4s and As 4p. A shell may have gaps between its marks, so its centre is a mean and needn't be a level. Weight in a distant band can pull a mark far out, and the centre too.", "Densities of states are of both spins, and are converged to about 5%, except beside narrow peaks and in dips. Those at the Fermi level are averaged over about 0.1 eV, so beside a steep edge they take in its tail.", "The rest of the states lies in shells that aren't named, such as most elements' outer s, or in no orbital, as between the atoms. Most metals' empty p shells aren't projected on, so their neighbours' counts and shares take in part of that weight.", "The d shell of Th is wide enough to take in part of the neighbours' states, so its weight in the filled states and at the Fermi level can be too high.", "The f shell of Th is empty in the free atom, so its count is mixed in from other states, and its weight in the filled states and at the Fermi level depends much on the projection.", "These states are calculated without spin–orbit coupling, which would split Sb 5p, Th 5f and Th 6d."], "structure": {"cell": {"a": 4.418, "c": 54.892}, "sites": [["Th", "3a", 0, 0, 0], ["Th", "6c", 0, 0, 0.1957], ["Th", "6c", 0, 0, 0.4016], ["Sb", "6c", 0, 0, 0.1026], ["Sb", "6c", 0, 0, 0.2991], ["As", "3b", 0, 0, 0.5]], "relaxed_in": "r²SCAN+rVV10", "starting_structure": "a guess, made by putting other elements into another crystal's structure, and relaxing or resizing it with learned potentials"}, "values": {"filled_shells": {"Th 6d": {"electrons_per_atom": 2.8, "centre_eV": null, "lower_mark_eV": null, "upper_mark_eV": -0.4}, "Th 5f": {"electrons_per_atom": 0.5, "centre_eV": -1.71, "lower_mark_eV": -4.7, "upper_mark_eV": -0.1}, "Sb 5s": {"electrons_per_atom": 1.4, "centre_eV": -9.68, "lower_mark_eV": -10.1, "upper_mark_eV": -8.7}, "Sb 5p": {"electrons_per_atom": 3.6, "centre_eV": -2.98, "lower_mark_eV": -4.3, "upper_mark_eV": -2.0}, "As 4s": {"electrons_per_atom": 1.4, "centre_eV": -11.2, "lower_mark_eV": -11.4, "upper_mark_eV": -10.2}, "As 4p": {"electrons_per_atom": 3.6, "centre_eV": -3.36, "lower_mark_eV": -4.5, "upper_mark_eV": -2.4}}, "states_at_the_fermi_level_per_eV_per_atom": 0.71, "mean_states_per_eV_per_atom_in_ranges_from_the_fermi_level": {"−1.5 to 0 eV": 0.33, "−0.3 to 0 eV": 0.58, "0 to 0.3 eV": 0.7, "0 to 1.5 eV": 1.61}, "shares_at_the_fermi_level_percent": {"Th 6d": 57, "Th 5f": 31, "Sb 5p": 6, "As 4p": 1, "the rest": 5}, "states_at_the_fermi_level_per_eV_per_atom_of_its_element": {"Th 6d": 0.8, "Th 5f": 0.43, "Sb 5s": 0.006, "Sb 5p": 0.1, "As 4s": 0.006, "As 4p": 0.071}}, "ground_state": {"method": "r²SCAN+rVV10", "program": "our DFT code", "energy_above_hull_meV_per_atom": 8, "magnetic_order": "none"}, "notes_on_the_results": {"notes": ["Part of Th 6d lies far down, among the s bands, which pull its lower mark down to −7.8 eV, and can pull its centre too, which comes out at −2.91 eV, so neither is given as a value.", "Within 1.5 eV of the Fermi level the density of states, per eV and atom and averaged over about 0.1 eV, is highest (4.17) at the upper end of that range. Within 1.5 eV of the Fermi level it is lowest (0.095) at −1.45 eV."]}, "run_times": {"this_property": ["Our DFT code, r²SCAN+rVV10 single point with density of states (10 atoms, 9×9×9 k-mesh, 17×17×17 k-mesh for the density of states): 2.4 min on 16 vCPUs (Intel Xeon)."]}}